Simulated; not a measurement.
{"material": "amorphous Si₁₈Ge₉S₇₃", "family": "chalcogenide glasses", "design": {"Ge": 9, "As": 0, "Sb": 0, "Si": 18, "Ga": 0, "chalcogens": {"S": 100}}, "nominal_atomic_percent": {"Si": 18, "Ge": 9, "S": 73.0}, "method": "One small cell of this glass, which a learned potential quenched from the melt. r²SCAN-D3 in the DFT code relaxed the atoms without spin, in a cell whose volume the potential had set, and HSE06 was run on the result. A gap lies between a cell's highest filled and lowest empty levels at Γ. The gap without tail states leaves about four orbitals per hundred atoms out of each band. The formation energy is from the elements' crystals, with no correction. The quench is many orders of magnitude faster than any real melt's, and the glass has no hydrogen or pores, so a deposited film may be denser or lighter. This composition may crystallise or unmix when it is really melted. In tests r²SCAN-D3 lowered the potential's resting cells by 20 to 75 meV/atom, so the potential's structures are approximate.", "check_against_measurements": "None of these values has been checked against measurements.", "atoms_in_the_cell": {"Ge": 7, "S": 57, "Si": 14}, "shows_crystalline_order": false, "formation_energy_ev_per_atom": -0.416, "r2scan_gap_ev": 2.099, "r2scan_gap_without_tail_states_ev": 2.612, "hse06_gap_ev": 2.832, "hse06_gap_without_tail_states_ev": 3.391, "relaxation": {"converged": true, "steps": 22, "energy_change_ev": -1.509, "largest_force_left_ev_per_angstrom": 0.031}, "structure_from_the_learned_potential": {"cubic_cell_side_angstrom": 13.505, "positions_angstrom": {"Ge": [[2.859, 1.041, 8.629], [7.402, 8.531, 10.748], [9.857, 4.345, 4.379], [6.38, 5.329, 3.638], [4.645, 5.763, 1.25], [0.331, 0.581, 2.592], [10.755, 5.541, 13.495]], "S": [[9.687, 10.777, 6.494], [2.816, 2.104, 6.682], [1.039, 12.785, 0.901], [5.233, 7.124, 2.905], [10.717, 7.903, 8.282], [3.391, 8.696, 0.189], [8.074, 7.725, 6.42], [12.184, 3.823, 0.212], [5.284, 9.19, 11.008], [11.762, 10.188, 11.911], [10.919, 7.199, 1.477], [0.253, 7.444, 12.703], [11.663, 1.143, 2.516], [13.108, 2.093, 10.622], [8.616, 4.946, 13.179], [5.56, 3.919, 2.104], [7.962, 10.053, 9.191], [4.042, 5.776, 9.465], [11.938, 0.263, 6.118], [7.951, 2.048, 5.922], [1.037, 2.678, 2.509], [5.024, 1.089, 12.672], [1.2, 12.933, 4.332], [2.855, 2.471, 10.331], [4.847, 0.156, 9.17], [2.767, 6.836, 10.714], [6.193, 3.33, 10.368], [10.92, 6.439, 11.441], [10.423, 11.616, 11.335], [8.578, 1.554, 12.326], [4.162, 5.714, 6.184], [5.567, 6.137, 12.751], [9.116, 2.227, 4.234], [11.905, 10.26, 0.485], [4.516, 6.91, 7.815], [7.039, 12.012, 11.42], [2.456, 5.408, 0.983], [7.544, 6.433, 10.009], [5.929, 4.736, 5.783], [0.815, 2.671, 6.799], [11.971, 4.625, 3.67], [8.562, 5.781, 3.262], [11.627, 11.181, 3.729], [8.506, 8.93, 12.647], [9.502, 3.769, 9.884], [7.201, 13.023, 1.179], [8.909, 11.855, 0.925], [11.9, 1.528, 9.067], [1.196, 0.639, 12.9], [12.841, 0.537, 11.97], [9.274, 1.681, 7.455], [1.205, 13.045, 8.458], [13.152, 10.486, 6.474], [8.121, 0.771, 8.922], [0.684, 8.173, 2.305], [11.261, 7.84, 4.843], [10.114, 4.891, 6.555]], "Si": [[1.781, 7.395, 0.667], [9.073, 9.12, 7.68], [10.08, 6.991, 6.45], [12.458, 3.123, 2.247], [13.334, 0.907, 7.589], [4.819, 1.716, 10.632], [8.055, 2.328, 10.408], [9.067, 5.443, 11.143], [4.263, 7.645, 12.042], [11.359, 9.91, 5.434], [12.65, 8.262, 0.824], [6.953, 0.21, 12.683], [12.919, 12.149, 5.138], [8.649, 11.047, 12.439]]}}, "structure_relaxed_by_dft": {"cubic_cell_side_angstrom": 13.505, "positions_angstrom": {"Ge": [[2.878, 1.211, 8.572], [7.388, 8.472, 10.715], [9.813, 4.26, 4.493], [6.411, 5.428, 3.581], [4.755, 5.83, 1.182], [0.536, 0.573, 2.453], [10.923, 5.618, 13.486]], "S": [[9.814, 10.831, 6.644], [2.463, 2.47, 6.773], [1.476, 12.881, 0.793], [5.522, 7.279, 2.707], [10.795, 7.889, 8.3], [3.399, 8.769, 13.393], [8.126, 7.791, 6.429], [12.329, 3.887, 0.223], [5.215, 8.921, 10.553], [11.578, 10.078, 11.794], [10.994, 7.363, 1.356], [0.285, 7.328, 12.698], [11.839, 1.006, 2.272], [12.216, 1.633, 10.956], [8.752, 5.085, 13.287], [5.666, 3.984, 2.02], [7.991, 10.043, 9.228], [4.093, 5.794, 9.287], [12.187, 0.363, 5.984], [7.694, 2.18, 6.146], [1.127, 2.714, 2.512], [4.789, 1.036, 12.657], [1.33, 12.701, 4.061], [2.79, 2.571, 10.351], [4.811, 0.259, 9.085], [2.693, 6.703, 10.496], [6.164, 3.28, 10.288], [11.159, 6.229, 11.348], [10.263, 11.597, 11.507], [8.369, 1.541, 12.493], [4.078, 6.127, 6.039], [5.512, 6.068, 12.604], [8.862, 2.191, 4.495], [12.371, 10.411, 0.214], [4.613, 7.118, 7.729], [6.831, 12.02, 11.558], [2.539, 5.569, 1.151], [7.787, 6.405, 10.005], [5.659, 4.826, 5.629], [0.588, 2.874, 7.579], [11.935, 4.343, 3.762], [8.627, 5.781, 3.37], [11.555, 11.286, 3.806], [8.185, 8.95, 12.743], [9.538, 3.643, 10.029], [6.879, 12.942, 1.325], [8.699, 11.972, 1.002], [11.718, 0.756, 9.119], [1.355, 0.494, 12.625], [12.768, 0.182, 12.215], [9.198, 1.53, 7.531], [1.381, 13.076, 8.366], [13.331, 10.495, 6.399], [8.254, 0.618, 9.08], [0.795, 8.473, 2.213], [11.322, 7.943, 4.886], [10.227, 4.937, 6.589]], "Si": [[1.854, 7.507, 0.631], [9.147, 9.13, 7.737], [10.124, 7.048, 6.441], [12.529, 3.038, 2.189], [13.323, 0.859, 7.723], [4.728, 1.748, 10.636], [8.015, 2.254, 10.504], [9.211, 5.388, 11.23], [4.199, 7.55, 11.815], [11.427, 9.994, 5.511], [12.754, 8.381, 0.733], [6.742, 0.213, 12.848], [13.061, 12.144, 5.073], [8.454, 11.059, 12.56]]}}, "run_times": ["a learned potential's quench at 0.5 K/ps in LAMMPS, 4 melts to a run, 4 runs (400 atoms): 3,955 to 4,155 s each on 4 vCPUs (AMD EPYC, Intel Xeon).", "a learned potential's quench of 6 small cells in LAMMPS (78 atoms): 178 s on 4 vCPUs (AMD EPYC).", "r²SCAN-D3 relaxation, 6 runs (78 to 81 atoms): 61 to 177 s each on 16 vCPUs (AMD EPYC, Intel Xeon).", "r²SCAN-D3 single point, 6 runs (78 to 81 atoms): 6 to 22 s each on 16 vCPUs (AMD EPYC, Intel Xeon).", "HSE06 single point, 6 runs (78 to 81 atoms): 16 to 34 s each on 16 vCPUs (AMD EPYC, Intel Xeon)."]}